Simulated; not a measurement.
{"formula": "Ta4MoS8", "space_group": "P6_3/mmc", "property": "magnetic ground state among collinear orders", "method": {"name": "r²SCAN", "program": "dft", "known_error": "On metals with no moment on V to Ni or in an f shell in our tests, it told rightly whether a magnet has a net moment or is an antiferromagnet in 4 of 7, gave moments to 7 of 18 that have no magnetic order, and made weak magnets' moments several times too large. Its competing phases and elements may have used any of our builds. Put on one zero, their energies agreed within 0.13 meV per atom in nine of ten, but about one magnetic run in fifty ended in another state."}, "notes": ["The moments are spins alone, and a site's is that within a sphere whose radius is about 0.4 of its atom's shortest bond.", "A label such as Ta1 counts that element's sites, in the structure's order.", "The values with spin–orbit coupling rest on a further run, with no atom moved and the spins started along c. All the others leave it out.", "r²SCAN can give a metal moments that are too large, or that the real one lacks, and can choose the wrong order."], "caution": "Some of these results are doubtful; see the notes after them.", "values": {"magnetic_order": "antiferromagnetic", "kind_of_order_is_decided_in_this_method": true, "net_moment_μB_per_formula_unit": 0.0, "site_moments_μB": {"Ta1": [0.05, -0.05], "Mo": [1.51, -1.51]}, "with_spin_orbit": {"sizes_of_spin_moments_μB": {"Mo": 1.51}}, "without_it_on_the_same_k_points": {"sizes_of_spin_moments_μB": {"Mo": 1.51}}, "list_of_orders": [{"order": "the ground state's order (spins opposed in none of the Mo–Mo pairs at 6.19 Å and 2/3 at 6.65 Å)", "energy_meV_per_magnetic_atom": -12.1}, {"order": "parallel spins", "energy_meV_per_magnetic_atom": 0}, {"order": "spins opposed in half of the Mo–Mo pairs at 6.19 Å and 2/3 at 6.65 Å", "energy_meV_per_magnetic_atom": 19.1}, {"order": "spins opposed in all of the Mo–Mo pairs at 6.19 Å and 2/3 at 6.65 Å", "energy_meV_per_magnetic_atom": 40}]}, "structure": {"cell": {"a": 6.651, "c": 12.376}, "sites": [["Ta", "2b", 0, 0, 0.25], ["Ta", "6h", 0.4936, 0.9872, 0.25], ["Mo", "2a", 0, 0, 0], ["S", "4f", "1/3", "2/3", 0.1205], ["S", "12k", 0.1677, 0.3354, 0.6243]], "relaxed_in": "r²SCAN", "starting_structure": "a guess, made by putting other elements into another crystal's structure, and relaxing or resizing it with learned potentials"}, "ground_state": {"method": "r²SCAN", "program": "dft", "energy_above_hull_meV_per_atom": 0}, "notes_on_the_results": {"notes": ["By their coarse meshes of k-points, the list's energies can be several meV off.", "Spins are parallel out to 6.19 Å, and opposed in 2/3 of the Mo–Mo pairs at 6.65 Å and in 2/3 at 9.08 Å. The spins form alternating (100) layers, 5.8 Å apart. With its spins parallel, the net moment is 2.12 μB per formula unit, which counts the spin outside the spheres too.", "This is the lowest state found from seven collinear starts. The list's distances and energies, per Mo, are from rougher runs with fewer k-points, on the structure relaxed from parallel spins. With the full k-points, and relaxed only where that promised a gain, this state lies 13.0 meV per Mo below parallel spins. Relaxing this order promised next to no gain, so its structure is the one to which the parallel start relaxed. The list leaves out further states, from +41 up.", "By our own fit to the orders' energies, the couplings compete. So a non-collinear order, which this search leaves out, may be lower.", "Spin–orbit coupling takes the ground state's density of states at the Fermi level from 0.13 to 0.10 per eV per atom."]}}